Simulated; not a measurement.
{"material": "Pm-3m ScPt₃(100) on P-3m1 Ce₂N₂Se(01-11)", "family": "metals on semiconductors and insulators", "design": {"substrate": "Ce2N2Se", "film": "ScPt3", "fit": 1}, "method": "One abrupt interface between two stoichiometric slabs in vacuum, at 0 K, with the film strained to the substrate. Indices are on the axes of each space group's standard setting. Each crystal was relaxed beforehand in r²SCAN+rVV10 in VASP. The learned potential PET-MAD ranked its faces and endings, and with D3 chose the arrangement, and but for magnetic metals and some other magnets set the film's thinning and inner displacements and each slab's far face, which DFT holds as they are. r²SCAN+rVV10 in our DFT code (PAW, 480 eV, dipole correction) relaxed up to 6 Å on each side of the interface, and the same atoms of each slab alone, for up to three pairs of endings. The values are those of the pair with the highest work of separation less the cost of its two cuts, which is the potential's less what the bare slabs gain in DFT. Band edges are those of the unstrained bulk crystals in HSE06, plus any spin–orbit shift from r²SCAN in VASP, lined up by the atoms' potentials in each slab's middle, and followed to the interface along any field there.", "check_against_measurements": {"summary": "The barriers were compared with published measurements on 249 pairs, whatever face was measured and with a pair's two barriers related by its measured gap, and were 0.45 eV off for electrons and 0.53 for holes (root mean square), with the largest misses on wide gaps. Their differences between two substrates under one metal beat predicting none, though for electrons only narrowly without the gaps of over 5 eV, but those between two metals on one substrate didn't: they were 0.44 eV off against 0.38, though 70% of those measured at 0.2 eV or more had the right sign. The works were compared with those of 62 pairs, mostly from liquid drops on ceramics or glass and then raised by 28% (the median by which the solid metals' calculated surface energies exceed their liquids' measured surface tensions), and were 0.76 J/m² too high on average, most of all on nitrides, SiC and diamond, and their differences were worse than predicting none (1.04 against 0.54 J/m²). The dipole is unchecked. Where two metals' barriers were calculated to differ by 0.65 eV or more, the measured difference was typically a third of that, so a ranking of metals is the calculation's, and may not hold in real contacts. The 25 electron barriers that were calculated at 0.6 eV or less, with 1.5 eV or more for holes, were 0.5 eV too low on average. About a fifth of the library was added after this comparison: most of its magnets, ordered alloys and semimetals, every crystal of over 24 atoms, and those with Pr, Nd or a noble gas. Eleven electron barriers with those metals, seven of them Cr's, were then 0.77 eV off, or 0.43 without Cr on BN, which was 2.2 eV too low. Three more were stopped unfinished.", "properties": {"electron barrier": {"bar": "missed, with an error in a change of substrate of 0.63 eV, against a bar of 0.40 and 1.31 for predicting no change", "least_change_taken_as_resolved": "0.65 eV"}, "hole barrier": {"bar": "missed, with an error in a change of substrate of 0.80 eV, against a bar of 0.40 and 1.71 for predicting no change", "least_change_taken_as_resolved": "0.8 eV"}}, "failed": {"a barrier's change between two metals on one substrate": "an error of 0.44 eV, against a bar of 0.40 and 0.38 for predicting no change", "work of separation": "an error in a change of 1.04 J/m², against a bar of 0.45 and 0.54 for predicting no change"}}, "known_limit": "Against measurements of liquid metals on crystals with a gap, this method's works of separation did worse than predicting no change. They are those of ideal, clean faces, and can be many times the measured ones, above all on diamond, SiC and nitrides.", "warnings": ["Nothing tests how far the two crystals would react in time, or whether this interface could be grown. Other faces, endings or oxygen contents can give very different values."], "caution": "Some of these results are doubtful; see the notes after them.", "substrate": {"formula": "Ce2N2Se", "space_group": "P-3m1", "lattice_lengths_A": [3.918, 3.918, 6.964], "face": "(01-11)", "cells_in_the_ending": 1, "outer_planes_before_relaxing": "N, Ce₂Se at 0.9 Å, N at 1.8 Å", "on_the_relaxed_bare_face": "each element's outermost atom lies at a depth of 0.0 Å for N, 0.5 Å for Se and 0.5 Å for Ce", "hse06_gap_eV": 1.87, "r2scan_rvv10_gap_without_spin_orbit_coupling_eV": 1.09, "spin_orbit_coupling_included": true, "bare_ionisation_energy_eV": 5.21, "bare_electron_affinity_eV": 3.33}, "film": {"formula": "ScPt3", "space_group": "Pm-3m", "lattice_lengths_A": [3.973, 3.973, 3.973], "face": "(100)", "cells_in_the_ending": 1, "outer_planes_before_relaxing": "ScPt, Pt₂ at 2.0 Å", "on_the_relaxed_bare_face": "each element's outermost atom lies at a depth of 0.0 Å for Sc and 0.1 Å for Pt", "note": "The lattice lengths are the unstrained crystal's, and the bare levels the strained film's.", "bare_work_function_eV": 4.71}, "fit": "4 cells of ScPt₃(100) on 2 of Ce₂N₂Se(01-11), with [010] along [2-1-10], in 60.7 Å² and 128 atoms; the film is strained by −1.4% and −2.5% in the plane and +2.2% along its normal", "values": {"electron_barrier_eV": 0.58, "hole_barrier_eV": 1.29, "work_of_separation_J_per_m2": 2.12, "shortest_distance_across_A": 2.07, "interface_dipole_eV": 0.79}, "standard_errors": {"electron_barrier_eV": 0.2, "hole_barrier_eV": 0.2, "interface_dipole_eV": 0.2}, "definitions": {"electron_barrier_eV": "The substrate's conduction edge less the Fermi level.", "hole_barrier_eV": "The Fermi level less the substrate's valence edge.", "work_of_separation_J_per_m2": "The energy to part the interface into two relaxed slabs, with the film still strained.", "shortest_distance_across_A": "The shortest distance between an atom of the substrate and one of the film.", "interface_dipole_eV": "How far joining raises the film's levels against the substrate's, from where a common vacuum level puts them.", "standard_errors": "Rough allowances for tied endings, a field in a slab, charge in r²SCAN's bands or a semimetal's gap on the k-mesh. They aren't statistical, and leave out the method's own error."}, "search": ["the learned potential PET-MAD, with D3's dispersion, relaxed 32 placings of 2 pairs of endings, and has a work of separation of 2.34 J/m² for this one", "Ce₂N₂Se ends, before relaxing and in one cell of its face, in N, Ce₂Se at 0.9 Å, N at 1.8 Å", "ScPt₃ ends, before relaxing and in one cell of its face, in ScPt, Pt₂ at 2.0 Å"], "other_endings": ["in the same DFT with ScPt₃ ending in Pt₂, ScPt at 2.0 Å, which ranks 0.16 J/m² behind: electron barrier 0.63 eV, hole barrier 1.25 eV, dipole +1.29 eV and work of separation 1.96 J/m², with a bare work function of 5.25 eV for ScPt₃ and Pt–N nearest across (its joined cell's furthest atom, of Se, moved 0.15 Å; less sure, for charge in r²SCAN's own bands)"], "bonding": "shortest distance across 2.07 Å (Sc–N, the film's atom first); contacts within 1.17 times their covalent radii and 0.7 Å of both atoms' shortest: Sc–N 3.3 per nm² at 2.07–2.57 Å, Pt–N 1.6 per nm² at 2.09 Å, Pt–Se 1.6 per nm² at 2.63 Å, Sc–Se 4.9 per nm² at 2.67–2.96 Å, Pt–Ce 3.3 per nm² at 2.89–2.94 Å, Sc–Ce 3.3 per nm² at 3.21–3.54 Å", "structure": {"cell_A": [[3.918, 0.0, 0.0], [0.0, 15.494, 0.0], [0.0, 0.0, 48.0]], "symbols": "N Ce Se Ce N N Ce Se Ce N N Ce Se Ce N N Ce Se Ce N N Ce Se Ce N N Ce Se Ce N N Ce Se Ce N N Ce Se Ce N N Ce Se Ce N N Ce Se Ce N N Ce Se Ce N N Ce Se Ce N N Ce Se Ce N N Ce Se Ce N N Ce Se Ce N N Ce Se Ce N Pt Pt Sc Pt Pt Pt Sc Pt Pt Pt Sc Pt Pt Pt Sc Pt Pt Pt Sc Pt Pt Pt Sc Pt Pt Pt Sc Pt Pt Pt Sc Pt Pt Pt Sc Pt Pt Pt Sc Pt Pt Pt Sc Pt Pt Pt Sc Pt", "substrate_atoms": 80, "positions_from_the_learned_potential_A": [[3.92, 6.14, 6.62], [1.96, 5.12, 7.16], [0.0, 2.69, 7.09], [1.96, 0.34, 7.5], [1.96, 7.16, 8.28], [1.96, 4.55, 9.38], [3.92, 3.54, 10.14], [1.96, 1.21, 10.32], [1.96, 6.6, 10.47], [3.92, 5.58, 11.19], [3.92, 3.02, 12.46], [1.96, 2.03, 13.23], [1.96, 7.43, 13.34], [3.92, 5.08, 13.46], [1.96, 4.09, 14.23], [1.96, 1.54, 15.51], [0.0, 0.55, 16.28], [3.92, 5.94, 16.39], [1.96, 3.59, 16.51], [0.0, 2.6, 17.28], [3.92, 0.05, 18.56], [0.0, 6.81, 19.33], [1.96, 4.46, 19.44], [3.92, 2.11, 19.56], [1.96, 1.12, 20.33], [3.92, 6.31, 21.61], [1.96, 5.32, 22.38], [0.0, 2.97, 22.49], [1.96, 0.62, 22.61], [1.96, 7.38, 23.38], [1.97, 4.82, 24.7], [0.01, 3.78, 25.44], [1.97, 1.49, 25.62], [1.97, 6.87, 25.63], [0.01, 5.9, 26.5], [0.07, 3.3, 27.82], [1.99, 2.25, 28.56], [3.9, 15.41, 28.57], [0.1, 5.34, 28.68], [2.14, 4.39, 29.69], [1.96, 13.88, 6.62], [0.0, 12.87, 7.16], [1.96, 10.43, 7.09], [3.92, 8.08, 7.5], [0.0, 14.91, 8.28], [3.92, 12.3, 9.38], [1.96, 11.28, 10.14], [0.0, 8.96, 10.32], [0.0, 14.35, 10.47], [1.96, 13.33, 11.19], [1.96, 10.77, 12.46], [0.0, 9.78, 13.23], [3.92, 15.18, 13.34], [1.96, 12.83, 13.46], [0.0, 11.84, 14.23], [3.92, 9.28, 15.51], [1.96, 8.29, 16.28], [1.96, 13.69, 16.39], [3.92, 11.34, 16.51], [1.96, 10.35, 17.28], [1.96, 7.8, 18.56], [1.96, 14.56, 19.33], [0.0, 12.2, 19.44], [1.96, 9.85, 19.56], [0.0, 8.86, 20.33], [1.96, 14.06, 21.61], [0.0, 13.07, 22.38], [1.96, 10.72, 22.49], [3.92, 8.37, 22.61], [0.0, 15.12, 23.38], [3.91, 12.55, 24.63], [1.94, 11.55, 25.35], [3.91, 9.17, 25.52], [3.91, 14.61, 25.66], [1.95, 13.6, 26.4], [1.92, 10.97, 27.57], [3.89, 10.04, 28.32], [1.93, 7.9, 29.25], [1.91, 13.04, 28.67], [3.86, 11.99, 29.29], [3.78, 9.48, 41.38], [1.82, 11.42, 41.38], [3.78, 11.42, 39.48], [1.82, 9.48, 39.42], [3.78, 9.48, 37.42], [1.82, 11.42, 37.42], [3.78, 11.4, 35.4], [1.82, 9.47, 35.38], [3.78, 9.48, 33.32], [1.82, 11.39, 33.32], [3.8, 11.58, 31.31], [1.82, 9.54, 31.26], [3.78, 5.61, 41.38], [1.82, 7.55, 41.38], [3.78, 7.55, 39.48], [1.82, 5.61, 39.42], [3.78, 5.61, 37.42], [1.82, 7.55, 37.42], [3.78, 7.55, 35.4], [1.82, 5.62, 35.41], [3.77, 5.61, 33.36], [1.81, 7.54, 33.33], [3.77, 7.59, 31.4], [1.76, 5.59, 31.37], [3.78, 1.74, 41.38], [1.82, 3.67, 41.38], [3.78, 3.67, 39.48], [1.82, 1.74, 39.42], [3.78, 1.74, 37.42], [1.82, 3.67, 37.42], [3.77, 3.68, 35.43], [1.81, 1.75, 35.45], [3.77, 1.74, 33.42], [1.81, 3.68, 33.42], [3.7, 3.58, 31.37], [1.8, 1.71, 31.45], [3.78, 13.36, 41.38], [1.82, 15.29, 41.38], [3.78, 15.29, 39.48], [1.82, 13.36, 39.42], [3.78, 13.36, 37.42], [1.82, 15.29, 37.42], [3.78, 15.29, 35.45], [1.82, 13.33, 35.43], [3.78, 13.38, 33.45], [1.82, 15.33, 33.47], [3.79, 15.35, 31.2], [1.84, 13.47, 31.53]], "relaxed_positions_A": [[3.92, 6.14, 6.62], [1.96, 5.12, 7.16], [0.0, 2.69, 7.09], [1.96, 0.34, 7.5], [1.96, 7.16, 8.28], [1.96, 4.55, 9.38], [3.92, 3.54, 10.14], [1.96, 1.21, 10.32], [1.96, 6.6, 10.47], [3.92, 5.58, 11.19], [3.92, 3.02, 12.46], [1.96, 2.03, 13.23], [1.96, 7.43, 13.34], [3.92, 5.08, 13.46], [1.96, 4.09, 14.23], [1.96, 1.54, 15.51], [0.0, 0.55, 16.28], [3.92, 5.94, 16.39], [1.96, 3.59, 16.51], [0.0, 2.6, 17.28], [3.92, 0.05, 18.56], [0.0, 6.81, 19.33], [1.96, 4.46, 19.44], [3.92, 2.11, 19.56], [1.96, 1.12, 20.33], [3.92, 6.31, 21.61], [1.96, 5.32, 22.38], [0.0, 2.97, 22.49], [1.96, 0.62, 22.61], [1.96, 7.38, 23.38], [1.95, 4.83, 24.69], [-0.01, 3.81, 25.46], [1.95, 1.49, 25.59], [1.95, 6.87, 25.63], [-0.01, 5.92, 26.52], [0.0, 3.33, 27.79], [1.94, 2.3, 28.57], [3.88, 15.44, 28.56], [0.0, 5.36, 28.7], [1.99, 4.37, 29.71], [1.96, 13.88, 6.62], [0.0, 12.87, 7.16], [1.96, 10.43, 7.09], [3.92, 8.08, 7.5], [0.0, 14.91, 8.28], [3.92, 12.3, 9.38], [1.96, 11.28, 10.14], [0.0, 8.96, 10.32], [0.0, 14.35, 10.47], [1.96, 13.33, 11.19], [1.96, 10.77, 12.46], [0.0, 9.78, 13.23], [3.92, 15.18, 13.34], [1.96, 12.83, 13.46], [0.0, 11.84, 14.23], [3.92, 9.28, 15.51], [1.96, 8.29, 16.28], [1.96, 13.69, 16.39], [3.92, 11.34, 16.51], [1.96, 10.35, 17.28], [1.96, 7.8, 18.56], [1.96, 14.56, 19.33], [0.0, 12.2, 19.44], [1.96, 9.85, 19.56], [0.0, 8.86, 20.33], [1.96, 14.06, 21.61], [0.0, 13.07, 22.38], [1.96, 10.72, 22.49], [3.92, 8.37, 22.61], [0.0, 15.12, 23.38], [3.9, 12.56, 24.63], [1.94, 11.58, 25.38], [3.9, 9.18, 25.53], [3.9, 14.6, 25.66], [1.94, 13.61, 26.41], [1.92, 10.98, 27.59], [3.88, 10.09, 28.34], [1.91, 7.89, 29.27], [1.91, 13.07, 28.7], [3.87, 12.03, 29.28], [3.81, 9.52, 41.42], [1.85, 11.46, 41.42], [3.81, 11.46, 39.52], [1.85, 9.52, 39.46], [3.81, 9.52, 37.46], [1.85, 11.46, 37.46], [3.81, 11.44, 35.42], [1.86, 9.51, 35.41], [3.82, 9.51, 33.35], [1.86, 11.42, 33.36], [3.83, 11.6, 31.3], [1.86, 9.58, 31.3], [3.81, 5.65, 41.42], [1.85, 7.58, 41.42], [3.81, 7.59, 39.52], [1.85, 5.65, 39.46], [3.81, 5.65, 37.46], [1.85, 7.59, 37.46], [3.81, 7.59, 35.42], [1.86, 5.66, 35.44], [3.81, 5.65, 33.39], [1.86, 7.57, 33.36], [3.82, 7.62, 31.43], [1.84, 5.62, 31.37], [3.81, 1.77, 41.42], [1.85, 3.71, 41.42], [3.81, 3.71, 39.52], [1.85, 1.78, 39.46], [3.81, 1.77, 37.46], [1.85, 3.71, 37.46], [3.81, 3.73, 35.46], [1.85, 1.79, 35.46], [3.81, 1.79, 33.44], [1.85, 3.73, 33.45], [3.78, 3.62, 31.39], [1.85, 1.75, 31.45], [3.81, 13.39, 41.42], [1.85, 15.33, 41.42], [3.81, 15.33, 39.52], [1.85, 13.4, 39.46], [3.81, 13.4, 37.46], [1.85, 15.33, 37.46], [3.81, 15.33, 35.46], [1.85, 13.37, 35.44], [3.82, 13.41, 33.46], [1.85, 15.37, 33.48], [3.82, 15.43, 31.22], [1.87, 13.51, 31.57]], "largest_force_eV_per_A": 0.068}, "notes_on_the_results": {"warnings": ["The Fermi level has reached r²SCAN's own conduction band, whose carriers hold it back, so the barriers are less sure. The edges are read just behind the relaxed atoms."]}, "run_times": ["structure search with the learned potential PET-MAD and D3 (128 atoms): 183 s on 16 vCPUs (AMD EPYC).", "r²SCAN+rVV10 potentials and edges of a bulk crystal in our DFT code (5 atoms): 4 s on 16 vCPUs (AMD EPYC).", "HSE06 band edges of a bulk crystal in our DFT code (5 atoms): 28 s on 16 vCPUs (AMD EPYC).", "r²SCAN+rVV10 relaxation of a slab in our DFT code, 3 runs (80 to 128 atoms): 1,358 to 12,252 s each on 16 vCPUs (Intel Xeon).", "r²SCAN+rVV10 single point of a slab in our DFT code, 3 runs (80 to 128 atoms): 617 to 17,874 s each on 16 vCPUs (AMD EPYC, Intel Xeon).", "r²SCAN+rVV10 relaxation of a slab in our DFT code, 2 runs (48 atoms): 79 to 150 s each on 16 vCPUs (Intel Xeon).", "r²SCAN+rVV10 single point of a slab in our DFT code, 2 runs (48 atoms): 41 to 49 s each on 16 vCPUs (AMD EPYC, Intel Xeon)."]}